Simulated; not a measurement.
{"series": "Reactions of Co(tmeda)Cl2 in the gas: abstraction at C–H", "what_changes": "the other molecule", "about": "These values are gathered from the members' own records, and the series may have further members that aren't given here. A pair of members is compared in the methods that have both. The methods disagree on it if two put it in opposite orders, each by more than any stated margin, and it's otherwise too close to tell if one is within that margin. Signs are counted likewise. A percentage is null where the mean size is within the margin. Agreement between methods doesn't show that they're right.", "quantities": [{"quantity": "the reaction's enthalpy at 298 K, in kJ/mol", "methods_and_checks": ["Single points in def2-TZVPD in PySCF, on ωB97X-D3(BJ) structures (or in a few cases ωB97X-V's) that the learned potential OrbMol-v2 proposed, with harmonic thermal terms. Each is one reaction of free molecules in the gas, which was listed by rule, and the pair may react faster in another way. Against measurements on small molecules, ωB97M-V missed three of our five marks. Its reaction enthalpies are off by 7 kJ/mol on average (8%) in 27 cases with no transition metal, which passed, and by 20 (24%) in 14 with one, which missed. Its 16 rates of abstraction are off threefold on average, which passed. Its 12 other rates are off twentyfold, and their changes between like cases by 106%, which missed. The worst are its only two of transition metals: Ti(NMe2)4 with NH3 is ten million times too slow, for no known reason, and Fe(CO)4 with H2, which changes spin, 20,000 times too fast. Its 20 activation energies are off by 7 kJ/mol (42%), which missed. In that order CCSD(T), which lacks that Ti case, is off by 6%, 16%, elevenfold, eightfold and 21%. Four more cases have no calculated rate. Nearly all the rates are of silanes and germanes, and none is of Mo, W, Ru, Rh or Ir, nor of an exchange between centres, a silylation, an addition to an oxo or a transfer of O."], "members": [{"member": "Co(tmeda)Cl2 + CH3 → Co(CH3N(CH2)CH2CH2N(CH3)CH3)Cl2 + CH4 (tmeda is tetramethylethylenediamine, C6H16N2) (Co(tmeda)Cl2 as a quartet) (Co(CH3N(CH2)CH2CH2N(CH3)CH3)Cl2 as a triplet)", "note": "Its own record has doubts.", "ωB97M-V": -73.9, "PW6B95-D3(BJ)": -90.3, "PBE0-D3(BJ)": -78.5, "r²SCAN-D4": -108.2}, {"member": "Co(tmeda)Cl2 + CH3 → Co(CH3N(CH3)CH2CHN(CH3)CH3)Cl2 + CH4 (tmeda is tetramethylethylenediamine, C6H16N2) (Co(tmeda)Cl2 as a quartet) (Co(CH3N(CH3)CH2CHN(CH3)CH3)Cl2 as a triplet)", "note": "Its own record has doubts.", "ωB97M-V": -42.6, "PW6B95-D3(BJ)": -66.5, "PBE0-D3(BJ)": -53.9, "r²SCAN-D4": -68.3}, {"member": "Co(tmeda)Cl2 + Cl → Co(CH3N(CH2)CH2CH2N(CH3)CH3)Cl2 + HCl (tmeda is tetramethylethylenediamine, C6H16N2) (Co(tmeda)Cl2 as a quartet) (Co(CH3N(CH2)CH2CH2N(CH3)CH3)Cl2 as a triplet)", "note": "Its own record has doubts.", "ωB97M-V": -66.4, "PW6B95-D3(BJ)": -79.8, "PBE0-D3(BJ)": -75.1, "r²SCAN-D4": -116.3}, {"member": "Co(tmeda)Cl2 + Cl → Co(CH3N(CH3)CH2CHN(CH3)CH3)Cl2 + HCl (tmeda is tetramethylethylenediamine, C6H16N2) (Co(tmeda)Cl2 as a quartet) (Co(CH3N(CH3)CH2CHN(CH3)CH3)Cl2 as a triplet)", "note": "Its own record has doubts.", "ωB97M-V": -35.1, "PW6B95-D3(BJ)": -56.0, "PBE0-D3(BJ)": -50.4, "r²SCAN-D4": -76.5}, {"member": "Co(tmeda)Cl2 + H → Co(CH3N(CH2)CH2CH2N(CH3)CH3)Cl2 + H2 (tmeda is tetramethylethylenediamine, C6H16N2) (Co(tmeda)Cl2 as a quartet) (Co(CH3N(CH2)CH2CH2N(CH3)CH3)Cl2 as a triplet)", "note": "Its own record has doubts.", "ωB97M-V": -66.3, "PW6B95-D3(BJ)": -82.1, "PBE0-D3(BJ)": -67.4, "r²SCAN-D4": -117.0}, {"member": "Co(tmeda)Cl2 + H → Co(CH3N(CH3)CH2CHN(CH3)CH3)Cl2 + H2 (tmeda is tetramethylethylenediamine, C6H16N2) (Co(tmeda)Cl2 as a quartet) (Co(CH3N(CH3)CH2CHN(CH3)CH3)Cl2 as a triplet)", "note": "Its own record has doubts.", "ωB97M-V": -35.0, "PW6B95-D3(BJ)": -58.3, "PBE0-D3(BJ)": -42.8, "r²SCAN-D4": -77.1}, {"member": "Co(tmeda)Cl2 + NH2 → Co(CH3N(CH2)CH2CH2N(CH3)CH3)Cl2 + NH3 (tmeda is tetramethylethylenediamine, C6H16N2) (Co(tmeda)Cl2 as a quartet) (Co(CH3N(CH2)CH2CH2N(CH3)CH3)Cl2 as a triplet)", "note": "Its own record has doubts.", "ωB97M-V": -82.2, "PW6B95-D3(BJ)": -95.3, "PBE0-D3(BJ)": -87.1, "r²SCAN-D4": -118.3}, {"member": "Co(tmeda)Cl2 + NH2 → Co(CH3N(CH3)CH2CHN(CH3)CH3)Cl2 + NH3 (tmeda is tetramethylethylenediamine, C6H16N2) (Co(tmeda)Cl2 as a quartet) (Co(CH3N(CH3)CH2CHN(CH3)CH3)Cl2 as a triplet)", "note": "Its own record has doubts.", "ωB97M-V": -51.0, "PW6B95-D3(BJ)": -71.6, "PBE0-D3(BJ)": -62.4, "r²SCAN-D4": -78.5}, {"member": "Co(tmeda)Cl2 + O → Co(CH3N(CH2)CH2CH2N(CH3)CH3)Cl2 + OH (tmeda is tetramethylethylenediamine, C6H16N2) (Co(tmeda)Cl2 as a quartet) (O as a triplet) (Co(CH3N(CH2)CH2CH2N(CH3)CH3)Cl2 as a triplet)", "note": "Its own record has doubts.", "ωB97M-V": -64.9, "PW6B95-D3(BJ)": -77.1, "PBE0-D3(BJ)": -75.0, "r²SCAN-D4": -123.1}, {"member": "Co(tmeda)Cl2 + O → Co(CH3N(CH3)CH2CHN(CH3)CH3)Cl2 + OH (tmeda is tetramethylethylenediamine, C6H16N2) (Co(tmeda)Cl2 as a quartet) (O as a triplet) (Co(CH3N(CH3)CH2CHN(CH3)CH3)Cl2 as a triplet)", "note": "Its own record has doubts.", "ωB97M-V": -33.6, "PW6B95-D3(BJ)": -53.3, "PBE0-D3(BJ)": -50.3, "r²SCAN-D4": -83.3}, {"member": "Co(tmeda)Cl2 + OH → Co(CH3N(CH2)CH2CH2N(CH3)CH3)Cl2 + H2O (tmeda is tetramethylethylenediamine, C6H16N2) (Co(tmeda)Cl2 as a quartet) (Co(CH3N(CH2)CH2CH2N(CH3)CH3)Cl2 as a triplet)", "note": "Its own record has doubts.", "ωB97M-V": -124.8, "PW6B95-D3(BJ)": -137.5, "PBE0-D3(BJ)": -130.3, "r²SCAN-D4": -166.6}, {"member": "Co(tmeda)Cl2 + OH → Co(CH3N(CH3)CH2CHN(CH3)CH3)Cl2 + H2O (tmeda is tetramethylethylenediamine, C6H16N2) (Co(tmeda)Cl2 as a quartet) (Co(CH3N(CH3)CH2CHN(CH3)CH3)Cl2 as a triplet)", "note": "Its own record has doubts.", "ωB97M-V": -93.5, "PW6B95-D3(BJ)": -113.7, "PBE0-D3(BJ)": -105.6, "r²SCAN-D4": -126.7}], "agreement": {"margin": 4.0, "all methods": {"on_each_member's_sign": {"agree": 12, "disagree": 0}, "on_each_pair's_order": {"agree": 47, "disagree": 10, "too_close_to_tell": 9}}, "PW6B95-D3(BJ) against ωB97M-V": {"on_each_member's_sign": {"agree": 12, "disagree": 0}, "on_each_pair's_order": {"agree": 60, "disagree": 0, "too_close_to_tell": 6}, "mean_difference": -17.7, "mean_absolute_difference_as_percent_of_the_mean_size": 27.6, "mean_absolute_difference_in_changes_between_members_as_percent_of_their_mean_size": 16.1}, "PBE0-D3(BJ) against ωB97M-V": {"on_each_member's_sign": {"agree": 12, "disagree": 0}, "on_each_pair's_order": {"agree": 56, "disagree": 0, "too_close_to_tell": 10}, "mean_difference": -9.12, "mean_absolute_difference_as_percent_of_the_mean_size": 14.2, "mean_absolute_difference_in_changes_between_members_as_percent_of_their_mean_size": 17.4}, "r²SCAN-D4 against ωB97M-V": {"on_each_member's_sign": {"agree": 12, "disagree": 0}, "on_each_pair's_order": {"agree": 47, "disagree": 8, "too_close_to_tell": 11}, "mean_difference": -40.9, "mean_absolute_difference_as_percent_of_the_mean_size": 63.8, "mean_absolute_difference_in_changes_between_members_as_percent_of_their_mean_size": 37.7}}}, {"quantity": "the enthalpy of the fastest path's highest saddle over the free reactants at 298 K, in kJ/mol", "methods_and_checks": ["Single points in def2-TZVPD in PySCF, on ωB97X-D3(BJ) structures (or in a few cases ωB97X-V's) that the learned potential OrbMol-v2 proposed, with harmonic thermal terms. Each is one reaction of free molecules in the gas, which was listed by rule, and the pair may react faster in another way. Against measurements on small molecules, ωB97M-V missed three of our five marks. Its reaction enthalpies are off by 7 kJ/mol on average (8%) in 27 cases with no transition metal, which passed, and by 20 (24%) in 14 with one, which missed. Its 16 rates of abstraction are off threefold on average, which passed. Its 12 other rates are off twentyfold, and their changes between like cases by 106%, which missed. The worst are its only two of transition metals: Ti(NMe2)4 with NH3 is ten million times too slow, for no known reason, and Fe(CO)4 with H2, which changes spin, 20,000 times too fast. Its 20 activation energies are off by 7 kJ/mol (42%), which missed. In that order CCSD(T), which lacks that Ti case, is off by 6%, 16%, elevenfold, eightfold and 21%. Four more cases have no calculated rate. Nearly all the rates are of silanes and germanes, and none is of Mo, W, Ru, Rh or Ir, nor of an exchange between centres, a silylation, an addition to an oxo or a transfer of O."], "members": [{"member": "Co(tmeda)Cl2 + CH3 → Co(CH3N(CH2)CH2CH2N(CH3)CH3)Cl2 + CH4 (tmeda is tetramethylethylenediamine, C6H16N2) (Co(tmeda)Cl2 as a quartet) (Co(CH3N(CH2)CH2CH2N(CH3)CH3)Cl2 as a triplet)", "note": "Its own record has doubts.", "ωB97M-V": 45.9, "PW6B95-D3(BJ)": 34.8, "PBE0-D3(BJ)": 32.2, "r²SCAN-D4": 31.8}, {"member": "Co(tmeda)Cl2 + CH3 → Co(CH3N(CH3)CH2CHN(CH3)CH3)Cl2 + CH4 (tmeda is tetramethylethylenediamine, C6H16N2) (Co(tmeda)Cl2 as a quartet) (Co(CH3N(CH3)CH2CHN(CH3)CH3)Cl2 as a triplet)", "note": "Its own record has doubts.", "ωB97M-V": 41.2, "PW6B95-D3(BJ)": 29.6, "PBE0-D3(BJ)": 24.5, "r²SCAN-D4": 21.2}, {"member": "Co(tmeda)Cl2 + H → Co(CH3N(CH2)CH2CH2N(CH3)CH3)Cl2 + H2 (tmeda is tetramethylethylenediamine, C6H16N2) (Co(tmeda)Cl2 as a quartet) (Co(CH3N(CH2)CH2CH2N(CH3)CH3)Cl2 as a triplet)", "note": "Its own record has doubts.", "ωB97M-V": 68.3, "PW6B95-D3(BJ)": 48.4, "PBE0-D3(BJ)": 44.0, "r²SCAN-D4": -10.3}, {"member": "Co(tmeda)Cl2 + H → Co(CH3N(CH3)CH2CHN(CH3)CH3)Cl2 + H2 (tmeda is tetramethylethylenediamine, C6H16N2) (Co(tmeda)Cl2 as a quartet) (Co(CH3N(CH3)CH2CHN(CH3)CH3)Cl2 as a triplet)", "note": "Its own record has doubts.", "ωB97M-V": 43.5, "PW6B95-D3(BJ)": 20.0, "PBE0-D3(BJ)": 17.0, "r²SCAN-D4": -15.3}, {"member": "Co(tmeda)Cl2 + NH2 → Co(CH3N(CH2)CH2CH2N(CH3)CH3)Cl2 + NH3 (tmeda is tetramethylethylenediamine, C6H16N2) (Co(tmeda)Cl2 as a quartet) (Co(CH3N(CH2)CH2CH2N(CH3)CH3)Cl2 as a triplet)", "note": "Its own record has doubts.", "ωB97M-V": 59.6, "PW6B95-D3(BJ)": 42.1, "PBE0-D3(BJ)": 51.9, "r²SCAN-D4": 0.8}, {"member": "Co(tmeda)Cl2 + NH2 → Co(CH3N(CH3)CH2CHN(CH3)CH3)Cl2 + NH3 (tmeda is tetramethylethylenediamine, C6H16N2) (Co(tmeda)Cl2 as a quartet) (Co(CH3N(CH3)CH2CHN(CH3)CH3)Cl2 as a triplet)", "note": "Its own record has doubts.", "ωB97M-V": 2.8, "PW6B95-D3(BJ)": -17.2, "PBE0-D3(BJ)": -22.8, "r²SCAN-D4": -40.6}, {"member": "Co(tmeda)Cl2 + O → Co(CH3N(CH2)CH2CH2N(CH3)CH3)Cl2 + OH (tmeda is tetramethylethylenediamine, C6H16N2) (Co(tmeda)Cl2 as a quartet) (O as a triplet) (Co(CH3N(CH2)CH2CH2N(CH3)CH3)Cl2 as a triplet)", "note": "Its own record has doubts.", "ωB97M-V": -50.3, "PW6B95-D3(BJ)": -77.5, "PBE0-D3(BJ)": -80.4, "r²SCAN-D4": -179.5}, {"member": "Co(tmeda)Cl2 + OH → Co(CH3N(CH2)CH2CH2N(CH3)CH3)Cl2 + H2O (tmeda is tetramethylethylenediamine, C6H16N2) (Co(tmeda)Cl2 as a quartet) (Co(CH3N(CH2)CH2CH2N(CH3)CH3)Cl2 as a triplet)", "note": "Its own record has doubts.", "ωB97M-V": -30.3, "PW6B95-D3(BJ)": -56.3, "PBE0-D3(BJ)": -56.2, "r²SCAN-D4": -106.1}, {"member": "Co(tmeda)Cl2 + OH → Co(CH3N(CH3)CH2CHN(CH3)CH3)Cl2 + H2O (tmeda is tetramethylethylenediamine, C6H16N2) (Co(tmeda)Cl2 as a quartet) (Co(CH3N(CH3)CH2CHN(CH3)CH3)Cl2 as a triplet)", "note": "Its own record has doubts.", "ωB97M-V": 4.7, "PW6B95-D3(BJ)": -5.8, "PBE0-D3(BJ)": -10.0, "r²SCAN-D4": -26.3}], "agreement": {"margin": 4.0, "all methods": {"on_each_member's_sign": {"agree": 4, "disagree": 3, "too_close_to_tell": 2}, "on_each_pair's_order": {"agree": 28, "disagree": 5, "too_close_to_tell": 3}}, "PW6B95-D3(BJ) against ωB97M-V": {"on_each_member's_sign": {"agree": 7, "disagree": 1, "too_close_to_tell": 1}, "on_each_pair's_order": {"agree": 33, "disagree": 0, "too_close_to_tell": 3}, "mean_difference": -18.6, "mean_absolute_difference_as_percent_of_the_mean_size": 48.3, "mean_absolute_difference_in_changes_between_members_as_percent_of_their_mean_size": 15.9}, "PBE0-D3(BJ) against ωB97M-V": {"on_each_member's_sign": {"agree": 7, "disagree": 1, "too_close_to_tell": 1}, "on_each_pair's_order": {"agree": 32, "disagree": 1, "too_close_to_tell": 3}, "mean_difference": -20.6, "mean_absolute_difference_as_percent_of_the_mean_size": 53.4, "mean_absolute_difference_in_changes_between_members_as_percent_of_their_mean_size": 18.3}, "r²SCAN-D4 against ωB97M-V": {"on_each_member's_sign": {"agree": 4, "disagree": 3, "too_close_to_tell": 2}, "on_each_pair's_order": {"agree": 28, "disagree": 5, "too_close_to_tell": 3}, "mean_difference": -56.6, "mean_absolute_difference_as_percent_of_the_mean_size": 147.1, "mean_absolute_difference_in_changes_between_members_as_percent_of_their_mean_size": 85.3}}}]}